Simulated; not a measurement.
{"formula": "NaYP2Se6", "space_group": "P-1", "property": "orbital make-up of the electronic states", "method": {"name": "r²SCAN+rVV10, with Löwdin's projections of the states", "program": "our DFT code", "known_error": "In our tests on 61 crystals, our DFT code and VASP agreed within 0.05 eV on a centre and 1 point on a share nine times in ten, but another choice of orbitals often changes a share by 10 to 60% of itself, and typically moves a centre by 0.1 eV, or by 0.3 for an early metal's d and 0.7 for a metal's p."}, "notes": ["Our DFT code projects the states on free atoms' orbitals, made orthogonal by Löwdin's method, and our own script averages over energy, so counts and shares are approximate.", "A shell's centre is the mean energy of the middle 80% of its filled states, over all its element's atoms, and its marks are the means around their 10% and 90% points. Its count includes its share of the bonds, so a formally empty shell has one too.", "Energies are from the valence-band top, and states are counted down to −17 eV. A shell may have gaps between its marks, so its centre is a mean and needn't be a level. Weight in a distant band can pull a mark far out, and the centre too.", "The shares of the highest filled and the lowest empty state are means over any states that are degenerate with them. Those within 0.3 eV can differ, since a flatter band nearby can outweigh that state.", "The rest of the states lies in shells that aren't named, such as most elements' outer s, or in no orbital, as between the atoms. Most metals' empty p shells aren't projected on, so their neighbours' counts and shares take in part of that weight.", "The d shell of Y is wide enough to take in part of the neighbours' states, so its weight in the filled states can be too high.", "These states are calculated without spin–orbit coupling, which would split Se 4p.", "The remaining notes are on the crystal's structure and ground state.", "The gap in r²SCAN+rVV10 is typically 20 to 30% too narrow, by our tests."], "structure": {"cell": {"a": 7.115, "b": 7.357, "c": 9.574, "alpha": 88.15, "beta": 87.6, "gamma": 88.43}, "sites": [["Na", "2i", 0.0313, 0.1036, 0.2278], ["Y", "2i", 0.477, 0.6177, 0.2483], ["P", "2i", 0.1442, 0.536, 0.5291], ["P", "2i", 0.4369, 0.8919, 0.9382], ["Se", "2i", 0.1404, 0.5283, 0.7576], ["Se", "2i", 0.1989, 0.7999, 0.4319], ["Se", "2i", 0.196, 0.7928, 0.0655], ["Se", "2i", 0.3365, 0.323, 0.4459], ["Se", "2i", 0.3423, 0.3239, 0.0572], ["Se", "2i", 0.3739, 0.0151, 0.7352]], "relaxed_in": "r²SCAN+rVV10", "starting_structure": "a guess, made by putting other elements into another crystal's structure, and relaxing or resizing it with learned potentials"}, "values": {"filled_shells": {"Y 4d": {"electrons_per_atom": 1.7, "centre_eV": null, "lower_mark_eV": null, "upper_mark_eV": -0.9}, "P 3p": {"electrons_per_atom": 3.0, "centre_eV": null, "lower_mark_eV": null, "upper_mark_eV": -2.8}, "Se 4p": {"electrons_per_atom": 4.5, "centre_eV": -2.24, "lower_mark_eV": -5.5, "upper_mark_eV": -0.6}}, "shares_within_0.3_eV_of_the_valence_band_top_percent": {"Se 4p": 92, "Y 4d": 2, "P 3p": 2, "the rest": 4}, "shares_within_0.3_eV_of_the_conduction_band_bottom_percent": {"Se 4p": 41, "Y 4d": 19, "P 3p": 11, "the rest": 29}, "shares_of_the_highest_filled_state_percent": {"Se 4p": 97, "P 3p": 1, "Y 4d": 1, "the rest": 2}, "shares_of_the_lowest_empty_state_percent": {"Se 4p": 38, "P 3p": 19, "Y 4d": 19, "the rest": 24}}, "ground_state": {"method": "r²SCAN+rVV10", "program": "our DFT code", "energy_above_hull_meV_per_atom": 0, "magnetic_order": "none"}, "notes_on_the_results": {"notes": ["Part of Y 4d lies far down, among the s bands, which pull its lower mark down to −11.3 eV, and can pull its centre too, which comes out at −2.93 eV, so neither is given as a value.", "Part of P 3p lies far down, among the s bands, which pull its lower mark down to −13.0 eV, and can pull its centre too, which comes out at −6.49 eV, so neither is given as a value."]}, "run_times": {"this_property": ["Our DFT code, r²SCAN+rVV10 single point with density of states (20 atoms, 48 k-points, 384-point k-mesh for the density of states): 3.4 min on 16 vCPUs (Intel Xeon)."]}}